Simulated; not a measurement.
{"series": "added X (12.2 per nm², or 2 for each (1×1) cell of the unreconstructed face), on bare GaN(10-10)", "what_changes": "the halogen X", "about": "These values are gathered from the members' own records, and the series may have further members that aren't given here. A pair of members is compared in the methods that have both. The methods disagree on it if two put it in opposite orders, each by more than any stated margin, and it's otherwise too close to tell if one is within that margin. Signs are counted likewise. A percentage is null where the mean size is within the margin. Agreement between methods doesn't show that they're right.", "quantities": [{"quantity": "the mean energy of 1/2 X₂(g) → X(surface), in eV", "methods_and_checks": ["r²SCAN+rVV10, on the lowest structures that a search on learned potentials and DFT's relaxations found. A mean or a change counts from the starting surface. RPBE, rev-vdW-DF2 and HSE06 are single points on the r²SCAN+rVV10 structures and lattice, and of those only rev-vdW-DF2 has dispersion. The cell keeps the untreated lattice, so a modified layer can be strained. Energies have no zero-point, thermal or spin–orbit terms, and none is a barrier. These values haven't been checked against measurements."], "members": [{"member": "F", "note": "Back bonds broken in the cell: 14. Added atoms that lie beneath a neighbour: 0. Atoms other than H, N, O, S and halogens that lie over 1.2 Å from the starting places that they best match: 3 Ga (up to 4.1 Å; 3 lifted by over 1.5 Å, and at most 2.2). New bonds among the surface's own atoms: 3 N–N and 3 Ga–N. Formed, and still on the surface: 1 N₃.", "r²SCAN+rVV10": -3.46, "RPBE": -3.07, "rev-vdW-DF2": -3.25, "HSE06": -3.32}, {"member": "Cl", "note": "Back bonds broken in the cell: 16. Added atoms that lie beneath a neighbour: 0. Atoms other than H, N, O, S and halogens that lie over 1.2 Å from the starting places that they best match: 5 Ga (up to 3.4 Å; 4 lifted by over 1.5 Å, and at most 2.4). New bonds among the surface's own atoms: 5 Ga–N and 3 N–N. Formed, and still on the surface: 1 N₂ and 1 N₃.", "r²SCAN+rVV10": -1.49, "RPBE": -0.99, "rev-vdW-DF2": -1.33, "HSE06": -1.22}], "agreement": {"margin": 0.03, "all methods": {"on_each_member's_sign": {"agree": 2, "disagree": 0}, "on_each_pair's_order": {"agree": 1, "disagree": 0}}, "RPBE against r²SCAN+rVV10": {"on_each_member's_sign": {"agree": 2, "disagree": 0}, "on_each_pair's_order": {"agree": 1, "disagree": 0}, "mean_difference": 0.445, "mean_absolute_difference_as_percent_of_the_mean_size": 18.0, "mean_absolute_difference_in_changes_between_members_as_percent_of_their_mean_size": 5.6}, "rev-vdW-DF2 against r²SCAN+rVV10": {"on_each_member's_sign": {"agree": 2, "disagree": 0}, "on_each_pair's_order": {"agree": 1, "disagree": 0}, "mean_difference": 0.185, "mean_absolute_difference_as_percent_of_the_mean_size": 7.5, "mean_absolute_difference_in_changes_between_members_as_percent_of_their_mean_size": 2.5}, "HSE06 against r²SCAN+rVV10": {"on_each_member's_sign": {"agree": 2, "disagree": 0}, "on_each_pair's_order": {"agree": 1, "disagree": 0}, "mean_difference": 0.205, "mean_absolute_difference_as_percent_of_the_mean_size": 8.3, "mean_absolute_difference_in_changes_between_members_as_percent_of_their_mean_size": 6.6}}}, {"quantity": "the rise of the vacuum level over the slab's inside, in eV", "methods_and_checks": ["r²SCAN+rVV10, on the lowest structures that a search on learned potentials and DFT's relaxations found. A mean or a change counts from the starting surface. RPBE, rev-vdW-DF2 and HSE06 are single points on the r²SCAN+rVV10 structures and lattice, and of those only rev-vdW-DF2 has dispersion. The cell keeps the untreated lattice, so a modified layer can be strained. Energies have no zero-point, thermal or spin–orbit terms, and none is a barrier. These values haven't been checked against measurements. A rebuilt layer's shift of levels depends on the structure that its search ended in, which all the methods share. In 76 such layers a second search moved it by a mean 22% (0.24 eV) in r²SCAN+rVV10, and by up to 2 eV, with a change of sign. It moved 78 plain overlayers' shifts by a mean 4%, and seven of those by 0.05 to 0.5 eV."], "members": [{"member": "F", "r²SCAN+rVV10": 2.01, "RPBE": 2.0, "rev-vdW-DF2": 1.91, "HSE06": 2.21}, {"member": "Cl", "r²SCAN+rVV10": 1.78, "RPBE": 1.78, "rev-vdW-DF2": 1.61, "HSE06": 1.98}], "agreement": {"margin": 0.03, "all methods": {"on_each_member's_sign": {"agree": 2, "disagree": 0}, "on_each_pair's_order": {"agree": 1, "disagree": 0}}, "RPBE against r²SCAN+rVV10": {"on_each_member's_sign": {"agree": 2, "disagree": 0}, "on_each_pair's_order": {"agree": 1, "disagree": 0}, "mean_difference": -0.005, "mean_absolute_difference_as_percent_of_the_mean_size": 0.3, "mean_absolute_difference_in_changes_between_members_as_percent_of_their_mean_size": 4.3}, "rev-vdW-DF2 against r²SCAN+rVV10": {"on_each_member's_sign": {"agree": 2, "disagree": 0}, "on_each_pair's_order": {"agree": 1, "disagree": 0}, "mean_difference": -0.135, "mean_absolute_difference_as_percent_of_the_mean_size": 7.1, "mean_absolute_difference_in_changes_between_members_as_percent_of_their_mean_size": 30.4}, "HSE06 against r²SCAN+rVV10": {"on_each_member's_sign": {"agree": 2, "disagree": 0}, "on_each_pair's_order": {"agree": 1, "disagree": 0}, "mean_difference": 0.2, "mean_absolute_difference_as_percent_of_the_mean_size": 10.6, "mean_absolute_difference_in_changes_between_members_as_percent_of_their_mean_size": 0.0}}}, {"quantity": "the energy to take off GaX₃(g), in eV", "methods_and_checks": ["r²SCAN+rVV10. Each value is one local removal from the lowest structure that a search found, with ligands from within 5 Å. What stays behind was only relaxed, so a value is an upper bound, and can jump by several eV between members with the atom that was within reach and how well its hole heals. All the methods share those structures, so their agreement doesn't make such a jump a trend in etching. None has been checked against a measurement. RPBE, rev-vdW-DF2 and HSE06 are single points on the r²SCAN+rVV10 structures and lattice, and of those only rev-vdW-DF2 has dispersion. The cell keeps the untreated lattice, so a modified layer can be strained. Energies have no zero-point, thermal or spin–orbit terms, and none is a barrier."], "members": [{"member": "F", "note": "Bonds cut: 1 Ga–N and 3 Ga–F. It had 3 of its 3 ligands already.", "r²SCAN+rVV10": 3.41, "RPBE": 1.76, "rev-vdW-DF2": 2.79, "HSE06": 2.62}, {"member": "Cl", "note": "Bonds cut: 1 Ga–N and 4 Ga–Cl. It had 3 of its 3 ligands, but by the net change it left 2 of those behind, and took 2 from other atoms.", "r²SCAN+rVV10": 2.02, "RPBE": -0.55, "rev-vdW-DF2": 1.61, "HSE06": 0.77}], "agreement": {"margin": 0.03, "all methods": {"on_each_member's_sign": {"agree": 1, "disagree": 1}, "on_each_pair's_order": {"agree": 1, "disagree": 0}}, "RPBE against r²SCAN+rVV10": {"on_each_member's_sign": {"agree": 1, "disagree": 1}, "on_each_pair's_order": {"agree": 1, "disagree": 0}, "mean_difference": -2.11, "mean_absolute_difference_as_percent_of_the_mean_size": 77.7, "mean_absolute_difference_in_changes_between_members_as_percent_of_their_mean_size": 66.2}, "rev-vdW-DF2 against r²SCAN+rVV10": {"on_each_member's_sign": {"agree": 2, "disagree": 0}, "on_each_pair's_order": {"agree": 1, "disagree": 0}, "mean_difference": -0.515, "mean_absolute_difference_as_percent_of_the_mean_size": 19.0, "mean_absolute_difference_in_changes_between_members_as_percent_of_their_mean_size": 15.1}, "HSE06 against r²SCAN+rVV10": {"on_each_member's_sign": {"agree": 2, "disagree": 0}, "on_each_pair's_order": {"agree": 1, "disagree": 0}, "mean_difference": -1.02, "mean_absolute_difference_as_percent_of_the_mean_size": 37.6, "mean_absolute_difference_in_changes_between_members_as_percent_of_their_mean_size": 33.1}}}]}